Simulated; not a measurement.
{"property": "structure and energy of a dislocation's core", "host": "ZnO", "host_structure": "wurtzite", "dislocation": "threading mixed (a+c) dislocation", "burgers_vector": "1/3⟨11-23⟩, 6.13 Å long", "line": "[0001]", "glide_plane": "{1-100}", "form": "a bonding from a further search", "series": "The threading mixed (a+c) dislocation by host and by form, and the dislocations of ZnO.", "cell": "A periodic cell of 336 atoms, 5.2 Å long along the line, has two straight dislocations of opposite sign. Each lies 17 Å from the nearest other, and the cell was strained to cancel its mean stress, except along the line.", "method": "Plane-wave PAW DFT, at 0 K, with no vibrations or spin–orbit coupling. Every run has a cutoff of 330 eV (the middle of its fade, and below the program's default for many elements) and Gaussian smearing of 0.01 eV. r²SCAN relaxed the structures, at its own lattice. The values in HSE06 and a dielectric-dependent r²SCAN hybrid (23.0% exact exchange, which is 1/ε∞ in r²SCAN) are single points on those. Each supercell's energy follows the DFT code's search for lower electronic states, magnetic ones included. Forces are under 0.005 eV/Å on a 1×1×2 k-mesh that is shifted by a quarter step. The final energies and bands are on Γ-centred meshes, of 1×1×8 in r²SCAN, and 1×1×4 in HSE06 and the dielectric-dependent r²SCAN hybrid.", "search": "Classical potentials, fitted to other crystals of this sort or to this one, relaxed 2397 starts from elasticity, some after heating. DFT relaxed 3 of their low or well-known forms. It also relaxed 3 from further searches in this crystal or its relatives, by DFT or with a potential's help. The learned potential PET-MAD then relaxed 320 random leaps from the lowest, and DFT relaxed 1 of its other forms. Only neutral, stoichiometric cells of this period were tried.", "definition": "Energies are for each Å of one dislocation, as the mean of the two. The excess is over the same atoms in the perfect crystal, and depends on this cell. The core's energy is that less the array's anisotropic elastic energy, such that a lone dipole of width d along x has 2 E_core + 2 K ln(d/b). So it depends on the choice of b as the core's radius. The excess volume is the cell's over the crystal's for the same atoms, at the crystal's length along the line. Forms are compared by the core's energy, with r²SCAN's elastic energies in every method.", "known_errors": "This kind of calculation missed its check against measurements. Only 4 of 11 HSE06 level depths were within a factor of 1.5 (median error 61%), and those of partials in CdTe, ZnSe and GaN, which charge each other in these cells, were 680–850% too deep. r²SCAN matched 9 of 11 imaged forms, no better than guessing, missing AlN's edge and GaN's mixed core. Two spacings in CdTe were 1% and 11% too wide. Energies and bond lengths are unchecked. For the lowest forms of 12 partials and Lomer dislocations, a cell with 1.8 times the atoms changed the core's energy by 0.005 eV/Å (2%) on average, and the array's HSE06 gap by 0.05 eV (5%). Split and metallic cores can change several times as much. In 19 random cases, twice as many leaps from another seed found a lower form twice, by up to 0.015 eV/Å (4%), and once missed the first search's, by 0.07 eV/Å (12%). In 58 tests of r²SCAN, PBEsol and RPBE on small cells, these settings gave forces within 0.5% of those at 600 eV with the default cores.", "doubts": ["Some of these results are doubtful; see the notes after them."], "excess_energy_eV_per_ang": {"r²SCAN": 1.624, "HSE06": 1.783, "dielectric-dependent r²SCAN hybrid": 1.777}, "agreement": "They span 0.159 eV/Å, or 9% of their mean size.", "in_r²SCAN": {"core_energy_eV_per_ang": 1.009, "elastic_energy_eV_per_ang": 0.615, "prefactor_K_eV_per_ang": 0.862, "excess_volume_ang3_per_ang": -3.5, "crystal": {"lattice_ang": {"a": 3.235, "c": 5.211}, "stiffness_GPa": {"C11": 211, "C12": 129, "C13": 113, "C33": 221, "C44": 38}}}, "forms": {"energy_over_r²SCAN's_lowest_form_eV_per_ang": {"a bonding from a further search": {"r²SCAN": 0.0, "HSE06": 0.0, "dielectric-dependent r²SCAN hybrid": 0.0}, "5/7 ring (rings as seen along the line)": {"r²SCAN": 0.123, "HSE06": 0.152, "dielectric-dependent r²SCAN hybrid": 0.134}, "first core: double 5/6 ring, around a split column, split or spread over 5 Å; second core: another bonding, which relaxed from the start 'double 5/6 ring, around a split column' (rings as seen along the line)": {"r²SCAN": 0.238, "HSE06": 0.248, "dielectric-dependent r²SCAN hybrid": 0.253}}, "agreement": "No method puts another form more than 0.005 eV/Å below r²SCAN's lowest.", "caution": "Some of these results are doubtful; see the notes after them.", "notes_on_the_results": {"caution": ["The forms' two cores ended from 17 to 21 Å apart along x. The elastic term makes up for that only roughly: one 60° core of Si differed by 0.06 eV/Å (18%) between 17 and 21 Å."]}}, "Kohn_Sham_levels": {"about": "In eV above the perfect crystal's valence edge, as the potential at the atoms farthest from the cores places it, and at the mesh's k-points. They include the shifts from the array's strain. Where has_gap is false, bands overlap or are partly filled. bands has up to four filled and four empty ones that reach into the gap (in a magnetic cell each is one spin's), each as its lowest and highest level, its filling, and at its end nearest mid-gap its shares within 2.3 bonds of the first core and the second core (where an even spread gives 0.10).", "r²SCAN": {"crystal's_gap": 1.26, "highest_filled_level": 0.11, "lowest_empty_level": 1.19, "has_gap": true}, "HSE06": {"crystal's_gap": 2.54, "highest_filled_level": 0.14, "lowest_empty_level": 2.45, "has_gap": true, "bands": [[-0.28, 0.07, 1.0, 0.2, 0.36], [-0.27, 0.08, 1.0, 0.19, 0.26], [-0.25, 0.13, 1.0, 0.51, 0.08], [-0.24, 0.14, 1.0, 0.06, 0.42], [2.45, 5.15, 0.0, 0.09, 0.1]]}, "dielectric-dependent r²SCAN hybrid": {"crystal's_gap": 3.36, "highest_filled_level": 0.13, "lowest_empty_level": 3.27, "has_gap": true}}, "structure_in_r²SCAN": {"about": "z is along the line, and y normal to {1-100}. The atoms nearest to a core are given as element, x, y and z in Å from its middle, and Löwdin charge in e (less the cell's mean). Atoms count as bonded within 1.2 times the crystal's bond, and like ones that share no unlike neighbour within 1.22 times their covalent radii's sum and 1.4 bonds (1.5 if both lack a neighbour).", "cell_ang": [[19.4, -19.58, 2.27], [19.12, 19.58, -3.39], [0.0, 0.0, 5.21]], "first core": {"period_ang": 5.21, "in_5.21_ang_of_line": {"rings_of_3_4_5_or_7_atoms": {"4": 2}, "atoms_without_their_four_usual_neighbours": {"Zn bonded to 3 O": 1, "Zn bonded to 5 O": 1}}, "shortest_and_longest_bonds_ang": {"Zn–O": [1.88, 2.33]}, "least_and_greatest_bond_angle_deg": [82, 165], "least_and_greatest_Voronoi_volume_percent_over_the_crystal's": [-8.4, 7.8], "electron's_potential_energy_around_it_over_the_far_atoms'_eV": -0.07, "atoms": ["O -0.53 0.74 4.88 -1.35", "Zn -0.45 0.90 2.91 1.35", "Zn -0.48 -1.14 0.38 1.34", "O -0.52 -1.17 2.33 -1.36", "Zn 1.40 0.68 0.17 1.35", "O 1.43 0.75 2.14 -1.35", "O 1.28 -1.20 4.66 -1.37", "Zn 1.36 -1.24 2.70 1.34", "O -2.18 1.37 2.07 -1.35", "Zn -2.26 1.49 0.10 1.35", "Zn -1.74 -2.32 3.29 1.35", "O -1.83 -2.48 0.07 -1.33", "O 0.24 3.07 3.40 -1.32", "Zn 3.09 1.36 2.93 1.36", "Zn 0.44 3.37 1.55 1.31", "O 3.08 1.48 4.91 -1.35", "O 2.69 -2.33 1.79 -1.34", "Zn 2.68 -2.46 5.00 1.36", "Zn -3.69 0.40 2.91 1.36", "Zn -3.44 -1.44 0.59 1.35", "O -3.42 -1.53 2.56 -1.35"]}, "second core": {"period_ang": 5.21, "in_5.21_ang_of_line": {"rings_of_3_4_5_or_7_atoms": {"4": 2}, "atoms_without_their_four_usual_neighbours": {"O bonded to 3 Zn": 1, "Zn bonded to 3 O": 1}}, "shortest_and_longest_bonds_ang": {"Zn–O": [1.88, 2.13]}, "least_and_greatest_bond_angle_deg": [82, 144], "least_and_greatest_Voronoi_volume_percent_over_the_crystal's": [-8.2, 7.8], "electron's_potential_energy_around_it_over_the_far_atoms'_eV": -0.06, "atoms": ["O -0.83 -0.65 4.30 -1.35", "Zn -0.75 -0.79 2.34 1.35", "Zn 1.10 -0.63 4.79 1.35", "O 1.13 -0.70 1.56 -1.35", "Zn -0.79 1.23 4.99 1.34", "O -0.83 1.26 1.74 -1.36", "O 0.98 1.25 4.07 -1.37", "Zn 1.06 1.30 2.11 1.34", "O -2.47 -1.28 1.52 -1.35", "Zn -2.55 -1.40 4.76 1.36", "O 0.05 -3.00 2.90 -1.33", "Zn 2.79 -1.30 2.38 1.35", "O 2.79 -1.43 4.35 -1.35", "Zn -2.07 2.41 2.69 1.35", "Zn 0.25 -3.27 1.05 1.32", "O -2.14 2.56 4.68 -1.34", "O 2.37 2.39 1.19 -1.34", "Zn 2.36 2.53 4.39 1.36"]}}, "notes_on_the_results": {"doubts": ["The lowest form is in two parts, which the subtracted elastic energy takes as one thin line. "]}, "run_times": ["r²SCAN relaxations of a clean dipole's atoms and cell, in the DFT code, 5 runs (336 atoms): 690 to 1,096 s each on 16 vCPUs (AMD EPYC, Intel Xeon).", "r²SCAN single point of a clean dipole, with a search for lower electronic states, in the DFT code (336 atoms): 23 s on one H100.", "HSE06 single point of a clean dipole, with a search for lower electronic states, in the DFT code (336 atoms): 44 s on one H100.", "dielectric-dependent r²SCAN hybrid single point of a clean dipole, with a search for lower electronic states, in the DFT code (336 atoms): 55 s on one H200.", "a search for other forms of the cores, with the learned potential PET-MAD, 2 runs (336 atoms): 381 to 871 s each on 16 vCPUs (AMD EPYC, Intel Xeon).", "r²SCAN single point of the perfect supercell, with a search for lower electronic states, in the DFT code (336 atoms): 18 s on one H200.", "HSE06 single point of the perfect supercell, with a search for lower electronic states, in the DFT code (336 atoms): 41 s on one H100.", "dielectric-dependent r²SCAN hybrid single point of the perfect supercell, with a search for lower electronic states, in the DFT code (336 atoms): 51 s on one H200."]}